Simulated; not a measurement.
{"property": "local vibrational modes of a defect", "host": "β-Ga₂O₃", "formula": "Ga2O3", "defect": "Mg on a site of Ga paired with an interstitial H", "symbol": "Mg_Ga–H_i", "charge": "0", "space_group_of_the_host": "C2/m", "series": ["Local modes of an interstitial H paired with another defect, in β-Ga₂O₃", "Local modes of Mg_Ga–H_i in β-Ga₂O₃, by charge", "Local modes of Mg_Ga–H_i(0) across hosts"], "method": "Every value is calculated by DFT, and not measured, in the plane-wave PAW program VASP 6.6.1, and is in the meta-GGA r²SCAN unless it's under another method's name. The cell has 80 sites, on the lattice of r²SCAN in our DFT code, with one mean-value k-point, a cutoff of 500 eV and the PAW files Ga_d_GW, H_GW, Mg and O_GW_new. Each run began with a rough one in PBEsol. The form and spin that it starts from were the lowest at this charge in HSE06, in a search of many sites, shapes and spins in our DFT code, on an earlier build, in which this charge is stable for some Fermi levels. That leaves out states whose carrier spreads into the host's bands. Such a search misses a lower form in about 4% of cases. r²SCAN relaxed that start, and moved the light atom (H#1) by ±0.02 Å along three axes. The other force constants began as the perfect supercell's in r²SCAN, with guessed springs for new bonds. Those that a local mode needs were then calculated, by further moves along it, until at least 95% of it lay along calculated moves. That analysis is by our own code. To compare methods, the screened hybrid HSE06 and the GGAs PBEsol and RPBE were each set to relax the defect in that cell, and to move it there along the highest of those modes, up to three (only the highest of a degenerate set), allowing for a small change in their shape. All keep that one lattice. Each method's own would change its values. A stretch's anharmonic levels solve Schrödinger's equation on r²SCAN's curve along that mode alone. That leaves out its coupling to bends, rotation and the neighbours' own motion, which matters most for H between two atoms or in a strong hydrogen bond. There is no dispersion term, spin–orbit coupling, temperature or zero-point expansion of the lattice.", "lab_check": "For modes of H, r²SCAN passed a check against 43 measured lines, mostly stretches, in Si, Ge, III–V and II–VI compounds and oxides. Taking the anharmonic fundamental where one is given, it was 3.3% off on average and 12% at worst, and its changes between defects in one host were 15% off, with the right sign in all 61 that were over 3%. Ten of those stretches have only a harmonic value, which was 5% too high on average. With the same anharmonic shifts, HSE06 was about 4% off (mostly too high), PBEsol 6% (mostly too low) and RPBE 3%. Over both H and heavier atoms, 45 isotope shifts were 4.6% off. Most of the measured lines were read in abstracts, reviews and tables, and no mode in a gap of the host's bands was among them.", "known_error": "In 95 defects in oxides, nitrides and other crystals with wide gaps, a cell of about twice this size changed local modes by 0.5% on average and 2.6% at most, but for one that relaxed otherwise. A 2×2×2 k-mesh changed those of about 120 defects by 0.2% on average and 3% at most. Harder PAW files at 950 eV changed 115 defects' modes by 0.5% on average and 7% at most. Moving every atom changed three defects' by at most 0.2%. A mode near a band's edge can count as local in one cell and not in another, and one can be missed if it's weakly localised, above all in a gap, or if it lies mostly on a displaced neighbour. Under 1,000 cm⁻¹ HSE06's values, which come from its forces, are now and then rough. ", "definitions": "A local mode here lies outside the perfect crystal's phonon bands (over 1% above their top, or in a gap and 2.5% clear of them), and has at least 30% of its kinetic energy on the light atoms and their neighbours. The defect's other atoms may have modes of their own, which are given apart, and only where they were calculated and lie over 2% above the bands. The point group is that of the atoms within about 3 Å of the defect, to 0.05 Å. Modes that it makes degenerate are given as one, at their mean, since the cell's shape and its k-points can split them, and can lower the point group too. Wavenumbers are harmonic unless they're called anharmonic, and are for each element's commonest isotope. Whether a mode shows in infrared absorption or Raman scattering isn't calculated. A light atom's force constants and own wavenumbers are with every other atom held, along its three principal axes, and aren't lines of a spectrum. Its quartiles are those of the wavenumbers among which its kinetic energy along that axis is shared once all atoms move. Inside the host's bands these are rough, since they rest mostly on the perfect crystal's force constants, and are no sharp lines. A small v is a vacancy.", "structure_in_r²SCAN": {"shape": "One H lies between the sites, with 1 O at 0.98 Å. One Mg lies on a 6-fold site of Ga, with 6 O at 1.98 to 2.18 Å. Those two atoms are 2.84 Å apart.", "point_group": "C1", "atoms_Å": {"H#1": "0.000 0.000 0.000", "O#2": "-0.911 -0.281 0.223", "Mg#3": "-1.349 -1.944 1.569", "O#4": "1.361 1.080 -0.793"}, "largest_force_left_eV/Å": 0.004}, "electrons_in_r²SCAN": {"net_spin_μB": 0, "least_gap_within_one_spin_at_the_k_point_eV": 3.94, "energies_of_other_net_spins_above_it_unrelaxed_eV": {"2 μB": 3.96}}, "top_of_the_host's_phonon_bands_in_r²SCAN": "809 cm⁻¹, from the force constants of a perfect cell of 170 sites. Those lack the long-range field of the longest longitudinal optical waves, which may lie higher, or in a gap. Without that field a gap among the optical bands can also close, and a mode in it then isn't listed.", "local_modes": [{"r²SCAN_wavenumber_cm⁻¹": 3460, "degeneracy": 1, "lies": "328% above the host's phonon bands", "motion": "It mainly stretches O#2–H#1.", "shares_of_its_kinetic_energy": {"H#1": 0.94, "O#2": 0.06}, "moves_for_a_longest_of_1": {"H#1": "0.95 0.26 -0.18", "O#2": "-0.06 -0.02 0.01"}, "changes_of_bonds_with_those_moves": {"H#1–O#2": 1.06}, "isotopes_in_r²SCAN": [{"change": "D in place of H at H#1", "wavenumber_cm⁻¹": 2518, "shift_cm⁻¹": -941.9, "ratio_of_H's_to_D's": 1.374}, {"change": "¹⁸O in place of ¹⁶O at O#2", "wavenumber_cm⁻¹": 3449, "shift_cm⁻¹": -11.1}], "anharmonic_in_r²SCAN": {"fundamental_cm⁻¹": "not given, as the stretch pulls on the neighbours too hard for one coordinate to describe it, which makes its harmonic value rough too", "change_in_O#2–H#1_in_Å_and_energy_in_eV": ["-0.258 2.890", "-0.129 0.487", "0.000 0.000", "0.129 0.253", "0.258 0.749", "0.386 1.256", "0.515 1.685"]}, "by_method_cm⁻¹": {"r²SCAN": 3460, "HSE06": 3561, "PBEsol": 3053, "RPBE": 3234}, "methods'_range_as_%_of_their_mean": 15.3}, {"r²SCAN_wavenumber_cm⁻¹": 1141, "degeneracy": 1, "lies": "41% above the host's phonon bands", "motion": "H#1 moves across its bond to O#2: a bend, or wag.", "shares_of_its_kinetic_energy": {"H#1": 0.95, "O#2": 0.04}, "moves_for_a_longest_of_1": {"H#1": "-0.14 -0.24 -0.96"}, "isotopes_in_r²SCAN": [{"change": "D in place of H at H#1", "wavenumber_cm⁻¹": 836, "shift_cm⁻¹": -305.6, "ratio_of_H's_to_D's": 1.366}, {"change": "¹⁸O in place of ¹⁶O at O#2", "wavenumber_cm⁻¹": 1139, "shift_cm⁻¹": -2.3}], "by_method_cm⁻¹": {"r²SCAN": 1141, "HSE06": 1143, "PBEsol": 1194, "RPBE": 1181}, "methods'_range_as_%_of_their_mean": 4.5}], "light_atoms_in_r²SCAN": [{"atom": "H#1", "neighbours_Å": {"O#2": 0.979}, "nearest_N_O_or_F_that_it_faces": "O#4, at 1.91 Å from it and 2.84 Å from O#2, with an angle of 157° at the H", "principal_axes": [{"axis": "-0.95 -0.25 0.18", "force_constant_eV/Å²": 41.8, "own_wavenumber_cm⁻¹": 3359, "quartiles_cm⁻¹": [3460, 3460, 3460]}, {"axis": "0.11 0.25 0.96", "force_constant_eV/Å²": 4.63, "own_wavenumber_cm⁻¹": 1118, "quartiles_cm⁻¹": [1140, 1140, 1140]}, {"axis": "-0.29 0.93 -0.21", "force_constant_eV/Å²": 1.45, "own_wavenumber_cm⁻¹": 627, "quartiles_cm⁻¹": [510, 690, 730]}], "harmonic_zero_point_energy_saved_by_D_meV": 90}], "bonds_by_method_Å": {"H#1–O#2": {"r²SCAN": 0.979, "HSE06": 0.974, "PBEsol": 1.008, "RPBE": 0.993}, "H#1···O#4": {"r²SCAN": 1.91, "HSE06": 1.93, "PBEsol": 1.753, "RPBE": 1.783}}, "host_crystal": {"primitive_cell_Å": ["0.0000 3.0398 0.0000", "-1.3888 0.0000 5.6410", "6.1283 -1.5199 0.0022"], "supercell_matrices": {"80 sites": [[-1, 1, -1], [2, 0, -1], [-3, -1, -1]]}}, "run_times": ["r²SCAN relaxation, force constants and local modes, in VASP, in the small cell (81 atoms): 23,560 s on 16 vCPUs (Intel Xeon).", "HSE06 relaxation and displacements, in VASP, in the small cell (81 atoms): 2,460 s on 32 vCPUs (Intel Xeon).", "PBEsol relaxation and displacements, in VASP, in the small cell (81 atoms): 1,023 s on 16 vCPUs (AMD EPYC).", "RPBE relaxation and displacements, in VASP, in the small cell (81 atoms): 489 s on 16 vCPUs (AMD EPYC).", "r²SCAN single point at another spin, in VASP, in the small cell (81 atoms): 251 s on 16 vCPUs (Intel Xeon)."]}